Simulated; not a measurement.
{"material": "R3m InGaZnO₄(11-20) on P-42₁m BaTe₃(100)", "family": "junctions of semiconductors and insulators", "design": {"substrate": "BaTe3", "film": "InGaZnO4", "fit": 1}, "method": "One abrupt interface between two stoichiometric slabs in vacuum, at 0 K, with the film strained to the substrate. Indices are on the axes of each space group's standard setting. Each crystal was relaxed beforehand in r²SCAN+rVV10 in VASP. The learned potential PET-MAD ranked its faces and endings, and with D3 chose the arrangement, and but for magnetic metals and some other magnets set the film's thinning and inner displacements and each slab's far face, which DFT holds as they are. r²SCAN+rVV10 in our DFT code (PAW, 480 eV, dipole correction) relaxed up to 6 Å on each side of the interface, and the same atoms of each slab alone, for up to three pairs of endings. The values are those of the pair with the highest work of separation less the cost of its two cuts, which is the potential's less what the bare slabs gain in DFT. Band edges are those of the unstrained bulk crystals in HSE06, plus any spin–orbit shift from r²SCAN in VASP, lined up by the atoms' potentials in each slab's middle, and followed to the interface along any field there.", "check_against_measurements": {"summary": "The valence offsets were compared with published measurements on 103 pairs, whatever face was measured, and the conduction offsets on 40, many of them derived from measured gaps. They were 0.91 and 0.93 eV off (root mean square). Half of the valence offsets were within 0.38 eV, but 19 missed by over 1 eV, and the worst by 3.9 eV. Sorted afterwards, those with a face that is said to be made neutral by a partly filled plane, or with a warning of a field, did no better than predicting no change, and those with a gap of over 6 eV were about 1.2 eV off. The work and the dipole are unchecked. About a fifth of the library was added after this comparison: most of its magnets, ordered alloys and semimetals, every crystal of over 24 atoms, and those with Pr, Nd or a noble gas.", "properties": {"valence offset": {"bar": "missed, with a mean error in a change of 0.92 eV, against a bar of 0.35 and 1.76 for predicting no change", "least_change_taken_as_resolved": "0.95 eV"}, "conduction offset": {"bar": "missed, with a mean error in a change of 0.70 eV, against a bar of 0.35 and 1.42 for predicting no change", "least_change_taken_as_resolved": "0.95 eV"}}}, "known_limit": "Our DFT code often warns that a k-mesh, which is shifted off Γ, lacks the crystal's symmetry. For 107 bulk crystals with that warning, the HSE06 gaps were within 0.1 eV of VASP's. Its effect on the slabs is untested.", "warnings": ["InGaZnO₄ is a small ordered cell, which stands for a crystal whose mixed atoms are usually disordered. Its gap and band edges may differ from a random one's by a few tenths of an eV.", "Nothing tests how far the two crystals would react in time, or whether this interface could be grown. Other faces, endings or oxygen contents can give very different values."], "caution": "Some of these results are doubtful; see the notes after them.", "substrate": {"formula": "BaTe3", "space_group": "P-42_1m", "lattice_lengths_A": [7.971, 7.971, 4.426], "face": "(100)", "cells_in_the_ending": 1, "outer_planes_before_relaxing": "Te, BaTe at 1.6 Å", "on_the_relaxed_bare_face": "each element's outermost atom lies at a depth of 0.0 Å for Te and 2.0 Å for Ba", "hse06_gap_eV": 1.38, "r2scan_rvv10_gap_without_spin_orbit_coupling_eV": 1.07, "spin_orbit_coupling_included": true, "bare_ionisation_energy_eV": 5.68, "bare_electron_affinity_eV": 4.3}, "film": {"formula": "InGaZnO4", "space_group": "R3m", "lattice_lengths_A": [3.31, 3.31, 25.721], "face": "(11-20)", "cells_in_the_ending": 1, "outer_planes_before_relaxing": "InGaZnO₄, InGaZnO₄ at 1.7 Å", "on_the_relaxed_bare_face": "each element's outermost atom lies at a depth of 0.0 Å for O, 0.2 Å for In, 0.3 Å for Ga and 0.4 Å for Zn", "note": "The lattice lengths are the unstrained crystal's, and the bare levels the strained film's.", "hse06_gap_eV": 2.99, "r2scan_rvv10_gap_without_spin_orbit_coupling_eV": 1.71, "spin_orbit_coupling_included": true, "bare_ionisation_energy_eV": 7.16, "bare_electron_affinity_eV": 4.17}, "fit": "2 cells of InGaZnO₄(11-20) on 3 of BaTe₃(100), with [1-10-1] along [01-1], in 105.8 Å² and 226 atoms; the film is strained by +4.1% and +3.4% in the plane and −3.2% along its normal", "values": {"valence_offset_eV": -2.05, "conduction_offset_eV": -0.45, "work_of_separation_J_per_m2": 0.66, "shortest_distance_across_A": 2.46, "interface_dipole_eV": -0.57, "alignment": "staggered (type II), with the lower conduction edge in InGaZnO₄ and the higher valence edge in BaTe₃"}, "standard_errors": {}, "definitions": {"valence_offset_eV": "The film's valence edge less the substrate's.", "conduction_offset_eV": "The film's conduction edge less the substrate's.", "work_of_separation_J_per_m2": "The energy to part the interface into two relaxed slabs, with the film still strained.", "shortest_distance_across_A": "The shortest distance between an atom of the substrate and one of the film.", "interface_dipole_eV": "How far joining raises the film's levels against the substrate's, from where a common vacuum level puts them."}, "search": ["the learned potential PET-MAD, with D3's dispersion, relaxed 32 placings, and has a work of separation of 0.68 J/m² for this one", "BaTe₃ ends, before relaxing and in one cell of its face, in Te, BaTe at 1.6 Å", "InGaZnO₄ ends, before relaxing and in one cell of its face, in InGaZnO₄, InGaZnO₄ at 1.7 Å"], "other_endings": [], "bonding": "shortest distance across 2.46 Å (O–Ba, the film's atom first); contacts within 1.17 times their covalent radii and 0.7 Å of both atoms' shortest: O–Ba 2.8 per nm² at 2.46–2.63 Å, Ga–Te 0.9 per nm² at 2.60 Å, Zn–Te 0.9 per nm² at 2.64 Å, In–Te 0.9 per nm² at 2.71 Å", "structure": {"cell_A": [[4.426, 7.971, 0.0], [-8.853, 7.971, 0.0], [0.0, 0.0, 56.0]], "symbols": "Te Ba Te Te Te Ba Te Te Te Ba Te Te Te Ba Te Te Te Ba Te Te Te Ba Te Te Te Ba Te Te Te Ba Te Te Te Ba Te Te Te Ba Te Te Te Ba Te Te Te Ba Te Te Te Ba Te Te Te Ba Te Te Te Ba Te Te Te Ba Te Te Te Ba Te Te Te Ba Te Te Zn In Ga O O O O Zn In Ga O O O O Zn In Ga O O O O Zn In Ga O O O O Zn In Ga O O O O Zn In Ga O O O O Zn In Ga O O O O Zn In Ga O O O O Zn In Ga O O O O Zn In Ga O O O O Zn In Ga O O O O Zn In Ga O O O O Zn In Ga O O O O Zn In Ga O O O O Zn In Ga O O O O Zn In Ga O O O O Zn In Ga O O O O Zn In Ga O O O O Zn In Ga O O O O Zn In Ga O O O O Zn In Ga O O O O Zn In Ga O O O O", "substrate_atoms": 72, "positions_from_the_learned_potential_A": [[-2.25, 9.95, 7.34], [-4.42, 11.95, 9.34], [-0.5, 8.31, 8.78], [-6.6, 6.57, 10.41], [-2.2, 10.33, 11.47], [-4.43, 7.97, 13.02], [-3.89, 11.96, 13.02], [-2.23, 13.56, 14.62], [-2.2, 9.57, 15.41], [-4.43, 11.96, 17.01], [-0.54, 7.97, 17.01], [-6.62, 6.37, 18.61], [-2.23, 10.36, 19.39], [-4.43, 7.97, 20.99], [-3.89, 11.96, 20.99], [-2.23, 13.56, 22.59], [-2.2, 9.57, 23.38], [-4.43, 11.96, 24.98], [-0.54, 7.97, 24.98], [-6.62, 6.32, 26.52], [-2.22, 10.27, 27.65], [-4.49, 8.79, 30.49], [-3.94, 12.09, 29.02], [-2.27, 13.85, 30.49], [-6.67, 9.95, 7.34], [0.0, 3.97, 9.34], [-4.92, 8.31, 8.78], [2.25, 6.57, 10.41], [-6.63, 10.33, 11.47], [0.0, 0.0, 13.02], [0.54, 3.99, 13.02], [2.2, 5.59, 14.62], [-6.62, 9.57, 15.41], [-0.0, 3.99, 17.01], [-4.96, 7.97, 17.01], [2.23, 6.37, 18.61], [-6.66, 10.36, 19.39], [0.0, 0.0, 20.99], [0.54, 3.99, 20.99], [2.2, 5.59, 22.59], [-6.62, 9.57, 23.38], [-0.0, 3.99, 24.98], [-4.96, 7.97, 24.98], [2.16, 6.36, 26.5], [-6.53, 10.29, 27.55], [-4.41, 15.85, 28.56], [0.54, 4.04, 28.87], [2.18, 5.89, 30.25], [2.18, 9.95, 7.34], [0.0, 11.95, 9.34], [3.93, 8.31, 8.78], [-2.17, 6.57, 10.41], [-2.2, 2.36, 11.47], [-0.0, 7.97, 13.02], [-3.89, 3.99, 13.02], [-2.23, 5.59, 14.62], [2.23, 9.57, 15.41], [0.0, 11.96, 17.01], [3.89, 7.97, 17.01], [-2.2, 6.37, 18.61], [-2.23, 2.38, 19.39], [-0.0, 7.97, 20.99], [-3.89, 3.99, 20.99], [-2.23, 5.59, 22.59], [2.23, 9.57, 23.38], [0.0, 11.96, 24.98], [3.89, 7.97, 24.98], [-2.25, 6.4, 26.47], [-2.34, 2.35, 27.47], [-0.01, 8.43, 29.77], [-4.15, 3.96, 28.86], [-2.39, 6.01, 29.94], [-2.19, 9.02, 48.27], [-7.55, 9.48, 48.41], [-3.62, 14.32, 48.38], [4.08, 7.81, 48.53], [-4.74, 12.84, 48.56], [-6.61, 7.58, 48.66], [-3.43, 7.6, 48.54], [-4.43, 11.47, 47.07], [-5.08, 7.78, 47.09], [-1.31, 12.13, 46.99], [-2.72, 13.41, 46.93], [-2.62, 10.57, 47.09], [-0.03, 1.73, 46.76], [-5.79, 9.9, 47.08], [-2.23, 9.49, 45.36], [-7.26, 9.87, 45.37], [-3.46, 14.14, 45.36], [3.88, 7.37, 45.39], [-4.84, 12.59, 45.42], [-6.6, 7.71, 45.4], [-3.59, 8.01, 45.39], [-4.46, 11.48, 43.79], [-5.09, 7.84, 43.79], [-1.24, 12.14, 43.79], [-2.69, 13.42, 43.79], [-2.62, 10.66, 43.79], [0.07, 1.7, 43.79], [-5.82, 9.98, 43.79], [-2.25, 9.49, 42.19], [-7.3, 9.84, 42.19], [-3.45, 14.13, 42.19], [3.95, 7.44, 42.19], [-4.83, 12.65, 42.19], [-6.57, 7.68, 42.19], [-3.6, 7.99, 42.19], [-4.46, 11.48, 40.59], [-5.09, 7.84, 40.59], [-1.24, 12.14, 40.59], [-2.69, 13.42, 40.59], [-2.62, 10.66, 40.59], [0.07, 1.7, 40.59], [-5.82, 9.98, 40.59], [-2.25, 9.49, 38.99], [-7.3, 9.84, 38.99], [-3.45, 14.13, 38.99], [3.95, 7.44, 38.99], [-4.83, 12.65, 38.99], [-6.57, 7.68, 38.99], [-3.6, 7.99, 38.99], [-4.46, 11.48, 37.39], [-5.09, 7.84, 37.39], [-1.24, 12.14, 37.39], [-2.69, 13.42, 37.39], [-2.62, 10.66, 37.39], [0.07, 1.7, 37.39], [-5.82, 9.98, 37.39], [-2.26, 9.45, 35.88], [-7.3, 9.83, 35.85], [-3.42, 14.15, 35.8], [3.93, 7.38, 35.82], [-4.82, 12.65, 35.81], [-6.54, 7.68, 35.74], [-3.59, 7.94, 35.78], [-4.51, 11.38, 34.3], [-4.98, 7.89, 34.08], [-1.29, 12.16, 34.19], [-2.65, 13.52, 34.16], [-2.69, 10.67, 34.35], [-0.06, 1.67, 34.38], [-5.85, 9.93, 34.27], [-1.89, 9.47, 32.99], [-7.5, 9.54, 32.82], [-3.73, 13.9, 32.65], [-4.53, 15.58, 32.72], [-4.88, 12.49, 32.73], [-6.12, 8.15, 32.21], [-3.22, 8.1, 32.65], [2.23, 5.04, 48.27], [-3.12, 5.49, 48.41], [0.81, 10.33, 48.38], [-0.35, 11.79, 48.53], [-0.31, 8.85, 48.56], [-2.19, 3.59, 48.66], [1.0, 3.62, 48.54], [-0.0, 7.48, 47.07], [-0.65, 3.8, 47.09], [3.11, 8.14, 46.99], [1.71, 9.42, 46.93], [1.81, 6.58, 47.09], [-4.46, 5.72, 46.76], [-1.36, 5.91, 47.08], [2.2, 5.5, 45.36], [-2.84, 5.89, 45.37], [0.97, 10.16, 45.36], [-0.54, 11.36, 45.39], [-0.42, 8.61, 45.42], [-2.17, 3.72, 45.4], [0.83, 4.03, 45.39], [-0.04, 7.5, 43.79], [-0.66, 3.86, 43.79], [3.19, 8.15, 43.79], [1.73, 9.43, 43.79], [1.81, 6.68, 43.79], [-4.36, 5.69, 43.79], [-1.39, 6.0, 43.79], [2.18, 5.5, 42.19], [-2.88, 5.85, 42.19], [0.97, 10.14, 42.19], [-0.48, 11.43, 42.19], [-0.41, 8.67, 42.19], [-2.15, 3.69, 42.19], [0.82, 4.01, 42.19], [-0.04, 7.5, 40.59], [-0.66, 3.86, 40.59], [3.19, 8.15, 40.59], [1.73, 9.43, 40.59], [1.81, 6.68, 40.59], [-4.36, 5.69, 40.59], [-1.39, 6.0, 40.59], [2.18, 5.5, 38.99], [-2.88, 5.85, 38.99], [0.97, 10.14, 38.99], [-0.48, 11.43, 38.99], [-0.41, 8.67, 38.99], [-2.15, 3.69, 38.99], [0.82, 4.01, 38.99], [-0.04, 7.5, 37.39], [-0.66, 3.86, 37.39], [3.19, 8.15, 37.39], [1.73, 9.43, 37.39], [1.81, 6.68, 37.39], [-4.36, 5.69, 37.39], [-1.39, 6.0, 37.39], [2.2, 5.48, 35.83], [-2.87, 5.82, 35.79], [0.97, 10.15, 35.82], [-0.46, 11.47, 35.79], [-0.43, 8.64, 35.73], [-2.15, 3.71, 35.76], [0.82, 4.01, 35.78], [0.1, 7.49, 34.11], [-0.67, 3.77, 34.12], [3.2, 8.05, 34.18], [1.7, 9.3, 34.28], [1.88, 6.55, 34.08], [-4.33, 5.72, 34.08], [-1.28, 5.97, 34.13], [2.1, 5.05, 32.78], [-2.78, 5.79, 32.63], [0.9, 10.26, 32.84], [-0.71, 11.17, 32.75], [-0.04, 8.68, 32.31], [-2.28, 3.62, 32.65], [0.87, 3.59, 32.63]], "relaxed_positions_A": [[-2.25, 9.95, 7.34], [-4.42, 11.95, 9.34], [-0.5, 8.31, 8.78], [-6.6, 6.57, 10.41], [-2.2, 10.33, 11.47], [-4.43, 7.97, 13.02], [-3.89, 11.96, 13.02], [-2.23, 13.56, 14.62], [-2.2, 9.57, 15.41], [-4.43, 11.96, 17.01], [-0.54, 7.97, 17.01], [-6.62, 6.37, 18.61], [-2.23, 10.36, 19.39], [-4.43, 7.97, 20.99], [-3.89, 11.96, 20.99], [-2.23, 13.56, 22.59], [-2.2, 9.57, 23.38], [-4.43, 11.96, 24.98], [-0.54, 7.97, 24.98], [-6.61, 6.33, 26.53], [-2.26, 10.3, 27.69], [-4.5, 8.72, 30.44], [-4.0, 12.08, 29.07], [-2.27, 13.81, 30.52], [-6.67, 9.95, 7.34], [0.0, 3.97, 9.34], [-4.92, 8.31, 8.78], [2.25, 6.57, 10.41], [-6.63, 10.33, 11.47], [0.0, 0.0, 13.02], [0.54, 3.99, 13.02], [2.2, 5.59, 14.62], [-6.62, 9.57, 15.41], [0.0, 3.99, 17.01], [-4.96, 7.97, 17.01], [2.23, 6.37, 18.61], [-6.66, 10.36, 19.39], [0.0, 0.0, 20.99], [0.54, 3.99, 20.99], [2.2, 5.59, 22.59], [-6.62, 9.57, 23.38], [0.0, 3.99, 24.98], [-4.96, 7.97, 24.98], [2.16, 6.37, 26.51], [-6.54, 10.3, 27.58], [-4.42, 15.84, 28.58], [0.5, 4.01, 28.9], [2.16, 5.85, 30.26], [2.18, 9.95, 7.34], [0.0, 11.95, 9.34], [3.93, 8.31, 8.78], [-2.17, 6.57, 10.41], [-2.2, 2.36, 11.47], [0.0, 7.97, 13.02], [-3.89, 3.99, 13.02], [-2.23, 5.59, 14.62], [2.23, 9.57, 15.41], [0.0, 11.96, 17.01], [3.89, 7.97, 17.01], [-2.2, 6.37, 18.61], [-2.23, 2.38, 19.39], [0.0, 7.97, 20.99], [-3.89, 3.99, 20.99], [-2.23, 5.59, 22.59], [2.23, 9.57, 23.38], [0.0, 11.96, 24.98], [3.89, 7.97, 24.98], [-2.25, 6.41, 26.49], [-2.35, 2.33, 27.48], [-0.03, 8.41, 29.74], [-4.18, 3.95, 28.82], [-2.36, 5.95, 29.95], [-2.19, 9.01, 48.27], [-7.55, 9.46, 48.41], [-3.62, 14.3, 48.39], [4.08, 7.8, 48.54], [-4.74, 12.83, 48.57], [-6.61, 7.56, 48.66], [-3.43, 7.59, 48.54], [-4.43, 11.46, 47.08], [-5.08, 7.77, 47.09], [-1.31, 12.12, 47.0], [-2.72, 13.39, 46.93], [-2.62, 10.56, 47.1], [-0.03, 1.72, 46.77], [-5.79, 9.89, 47.08], [-2.23, 9.48, 45.36], [-7.26, 9.86, 45.37], [-3.46, 14.13, 45.36], [3.88, 7.36, 45.39], [-4.84, 12.58, 45.42], [-6.59, 7.7, 45.41], [-3.59, 8.0, 45.4], [-4.46, 11.47, 43.8], [-5.09, 7.83, 43.8], [-1.24, 12.12, 43.8], [-2.69, 13.41, 43.8], [-2.62, 10.65, 43.8], [0.07, 1.69, 43.8], [-5.82, 9.97, 43.8], [-2.25, 9.48, 42.2], [-7.3, 9.82, 42.2], [-3.45, 14.12, 42.2], [3.95, 7.43, 42.2], [-4.83, 12.64, 42.2], [-6.57, 7.67, 42.2], [-3.6, 7.98, 42.2], [-4.46, 11.47, 40.6], [-5.09, 7.83, 40.59], [-1.24, 12.12, 40.6], [-2.69, 13.41, 40.6], [-2.62, 10.65, 40.6], [0.07, 1.69, 40.59], [-5.82, 9.97, 40.59], [-2.25, 9.48, 39.0], [-7.3, 9.82, 38.99], [-3.45, 14.12, 38.99], [3.95, 7.43, 38.99], [-4.83, 12.64, 39.0], [-6.57, 7.67, 38.99], [-3.6, 7.98, 38.99], [-4.46, 11.47, 37.39], [-5.09, 7.83, 37.39], [-1.24, 12.12, 37.39], [-2.69, 13.41, 37.39], [-2.62, 10.65, 37.39], [0.07, 1.69, 37.39], [-5.82, 9.97, 37.39], [-2.27, 9.43, 35.88], [-7.3, 9.82, 35.85], [-3.43, 14.14, 35.8], [3.93, 7.38, 35.83], [-4.82, 12.65, 35.83], [-6.54, 7.67, 35.75], [-3.59, 7.93, 35.79], [-4.52, 11.37, 34.32], [-4.97, 7.89, 34.08], [-1.3, 12.15, 34.2], [-2.64, 13.5, 34.18], [-2.7, 10.67, 34.37], [-0.05, 1.66, 34.39], [-5.85, 9.91, 34.27], [-1.91, 9.48, 32.97], [-7.49, 9.53, 32.82], [-3.74, 13.89, 32.66], [-4.52, 15.57, 32.74], [-4.9, 12.5, 32.78], [-6.12, 8.14, 32.21], [-3.23, 8.11, 32.66], [2.23, 5.03, 48.27], [-3.12, 5.48, 48.41], [0.81, 10.32, 48.39], [-0.35, 11.78, 48.54], [-0.31, 8.84, 48.57], [-2.19, 3.58, 48.66], [1.0, 3.61, 48.54], [-0.0, 7.47, 47.08], [-0.65, 3.79, 47.09], [3.11, 8.13, 47.0], [1.71, 9.41, 46.93], [1.81, 6.57, 47.1], [-4.46, 5.7, 46.77], [-1.36, 5.9, 47.08], [2.2, 5.49, 45.36], [-2.83, 5.88, 45.37], [0.97, 10.15, 45.36], [-0.54, 11.34, 45.39], [-0.42, 8.59, 45.42], [-2.17, 3.71, 45.41], [0.84, 4.02, 45.4], [-0.04, 7.49, 43.8], [-0.66, 3.85, 43.8], [3.19, 8.14, 43.8], [1.74, 9.42, 43.8], [1.81, 6.66, 43.8], [-4.36, 5.68, 43.8], [-1.39, 5.99, 43.8], [2.18, 5.49, 42.2], [-2.88, 5.84, 42.2], [0.97, 10.13, 42.2], [-0.48, 11.41, 42.2], [-0.41, 8.66, 42.2], [-2.15, 3.68, 42.2], [0.82, 3.99, 42.2], [-0.04, 7.49, 40.6], [-0.66, 3.85, 40.59], [3.19, 8.14, 40.6], [1.74, 9.42, 40.6], [1.81, 6.66, 40.6], [-4.36, 5.68, 40.59], [-1.39, 5.99, 40.59], [2.18, 5.49, 39.0], [-2.88, 5.84, 38.99], [0.97, 10.13, 38.99], [-0.48, 11.41, 38.99], [-0.41, 8.66, 39.0], [-2.15, 3.68, 38.99], [0.82, 3.99, 38.99], [-0.04, 7.49, 37.39], [-0.66, 3.85, 37.39], [3.19, 8.14, 37.39], [1.74, 9.42, 37.39], [1.81, 6.66, 37.39], [-4.36, 5.68, 37.39], [-1.39, 5.99, 37.39], [2.19, 5.47, 35.83], [-2.86, 5.82, 35.78], [0.97, 10.14, 35.83], [-0.45, 11.46, 35.8], [-0.43, 8.63, 35.74], [-2.16, 3.7, 35.78], [0.82, 4.0, 35.79], [0.09, 7.47, 34.11], [-0.68, 3.75, 34.12], [3.21, 8.04, 34.19], [1.7, 9.29, 34.29], [1.87, 6.55, 34.1], [-4.33, 5.72, 34.08], [-1.29, 5.95, 34.13], [2.09, 5.05, 32.77], [-2.78, 5.78, 32.63], [0.9, 10.24, 32.84], [-0.71, 11.14, 32.78], [-0.04, 8.66, 32.3], [-2.29, 3.6, 32.68], [0.86, 3.57, 32.65]], "largest_force_eV_per_A": 0.046}, "notes_on_the_results": {"warnings": ["The joined cell has rearranged, moving an atom of Ba in BaTe₃ by 1.7 Å, and another search could end elsewhere."]}, "run_times": ["structure search with the learned potential PET-MAD and D3 (226 atoms): 591 s on 16 vCPUs (Intel Xeon).", "r²SCAN+rVV10 potentials and edges of a bulk crystal in our DFT code, 2 runs (7 to 8 atoms): 6 to 7 s each on 16 vCPUs (AMD EPYC).", "HSE06 band edges of a bulk crystal in our DFT code, 2 runs (7 to 8 atoms): 10 to 32 s each on 16 vCPUs (AMD EPYC, Intel Xeon).", "r²SCAN+rVV10 relaxation of a slab in our DFT code, 3 runs (72 to 226 atoms): 119 to 1,115 s each on 16 vCPUs (AMD EPYC).", "r²SCAN+rVV10 single point of a slab in our DFT code (226 atoms): 332 s on 60 vCPUs (AMD EPYC).", "r²SCAN+rVV10 single point of a slab in our DFT code, 2 runs (72 to 154 atoms): 103 to 244 s each on 16 vCPUs (AMD EPYC)."]}